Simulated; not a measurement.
{"material": "P3₁21 BeF₂(10-11) on Pm-3m CsCl(110)", "family": "junctions of semiconductors and insulators", "design": {"substrate": "CsCl", "film": "BeF2", "fit": 1}, "method": "One abrupt interface between two stoichiometric slabs in vacuum, at 0 K, with the film strained to the substrate. Indices are on the axes of each space group's standard setting. Each crystal was relaxed beforehand in r²SCAN+rVV10 in VASP. The learned potential PET-MAD ranked its faces and endings, and with D3 chose the arrangement, and but for magnetic metals and some other magnets set the film's thinning and inner displacements and each slab's far face, which DFT holds as they are. r²SCAN+rVV10 in our DFT code (PAW, 480 eV, dipole correction) relaxed up to 6 Å on each side of the interface, and the same atoms of each slab alone, for up to three pairs of endings. The values are those of the pair with the highest work of separation less the cost of its two cuts, which is the potential's less what the bare slabs gain in DFT. Band edges are those of the unstrained bulk crystals in HSE06, plus any spin–orbit shift from r²SCAN in VASP, lined up by the atoms' potentials in each slab's middle, and followed to the interface along any field there.", "check_against_measurements": {"summary": "The valence offsets were compared with published measurements on 103 pairs, whatever face was measured, and the conduction offsets on 40, many of them derived from measured gaps. They were 0.91 and 0.93 eV off (root mean square). Half of the valence offsets were within 0.38 eV, but 19 missed by over 1 eV, and the worst by 3.9 eV. Sorted afterwards, those with a face that is said to be made neutral by a partly filled plane, or with a warning of a field, did no better than predicting no change, and those with a gap of over 6 eV were about 1.2 eV off. The work and the dipole are unchecked. About a fifth of the library was added after this comparison: most of its magnets, ordered alloys and semimetals, every crystal of over 24 atoms, and those with Pr, Nd or a noble gas.", "properties": {"valence offset": {"bar": "missed, with a mean error in a change of 0.92 eV, against a bar of 0.35 and 1.76 for predicting no change", "least_change_taken_as_resolved": "0.95 eV"}, "conduction offset": {"bar": "missed, with a mean error in a change of 0.70 eV, against a bar of 0.35 and 1.42 for predicting no change", "least_change_taken_as_resolved": "0.95 eV"}}}, "warnings": ["Nothing tests how far the two crystals would react in time, or whether this interface could be grown. Other faces, endings or oxygen contents can give very different values."], "caution": "Some of these results are doubtful; see the notes after them.", "substrate": {"formula": "CsCl", "space_group": "Pm-3m", "lattice_lengths_A": [4.092, 4.092, 4.092], "face": "(110)", "cells_in_the_ending": 1, "outer_planes_before_relaxing": "CsCl, CsCl at 2.9 Å", "on_the_relaxed_bare_face": "each element's outermost atom lies at a depth of 0.0 Å for Cs and 0.0 Å for Cl", "hse06_gap_eV": 6.59, "r2scan_rvv10_gap_without_spin_orbit_coupling_eV": 5.82, "spin_orbit_coupling_included": true, "bare_ionisation_energy_eV": 6.46, "bare_electron_affinity_eV": -0.13}, "film": {"formula": "BeF2", "space_group": "P3_121", "lattice_lengths_A": [4.613, 4.613, 5.093], "face": "(10-11)", "cells_in_the_ending": 1, "outer_planes_before_relaxing": "F, BeF₂ at 1.0 Å, BeF at 1.3 Å, BeF at 1.6 Å", "on_the_relaxed_bare_face": "each element's outermost atom lies at a depth of 0.0 Å for F and 0.9 Å for Be", "note": "The lattice lengths are the unstrained crystal's, and the bare levels the strained film's.", "hse06_gap_eV": 11.07, "r2scan_rvv10_gap_without_spin_orbit_coupling_eV": 9.47, "spin_orbit_coupling_included": false, "bare_ionisation_energy_eV": 12.01, "bare_electron_affinity_eV": 0.94}, "fit": "3 cells of BeF₂(10-11) on 4 of CsCl(110), with [2-1-1-3] along [1-11], in 94.7 Å² and 218 atoms; the film is strained by +3.2% and +2.5% in the plane and −0.8% along its normal", "values": {"valence_offset_eV": -5.4, "conduction_offset_eV": -0.92, "work_of_separation_J_per_m2": 0.32, "shortest_distance_across_A": 2.01, "interface_dipole_eV": 0.15, "alignment": "staggered (type II), with the lower conduction edge in BeF₂ and the higher valence edge in CsCl"}, "standard_errors": {}, "definitions": {"valence_offset_eV": "The film's valence edge less the substrate's.", "conduction_offset_eV": "The film's conduction edge less the substrate's.", "work_of_separation_J_per_m2": "The energy to part the interface into two relaxed slabs, with the film still strained.", "shortest_distance_across_A": "The shortest distance between an atom of the substrate and one of the film.", "interface_dipole_eV": "How far joining raises the film's levels against the substrate's, from where a common vacuum level puts them."}, "search": ["the learned potential PET-MAD, with D3's dispersion, relaxed 32 placings, and has a work of separation of 0.52 J/m² for this one", "CsCl ends, before relaxing and in one cell of its face, in CsCl, CsCl at 2.9 Å", "BeF₂ ends, before relaxing and in one cell of its face, in F, BeF₂ at 1.0 Å, BeF at 1.3 Å, BeF at 1.6 Å", "BeF₂ is chiral, and the search may have laid it in either hand"], "other_endings": [], "bonding": "shortest distance across 2.01 Å (Be–Cl, the film's atom first); contacts within 1.17 times their covalent radii and 0.7 Å of both atoms' shortest: Be–Cl 1.1 per nm² at 2.01 Å, F–Cs 8.4 per nm² at 2.98–3.45 Å", "structure": {"cell_A": [[4.092, 5.788, 0.0], [-12.277, 5.788, 0.0], [0.0, 0.0, 51.2]], "symbols": "Cs Cl Cs Cl Cs Cl Cs Cl Cs Cl Cs Cl Cs Cl Cs Cl Cs Cl Cs Cl Cs Cl Cs Cl Cs Cl Cs Cl Cs Cl Cs Cl Cs Cl Cs Cl Cs Cl Cs Cl Cs Cl Cs Cl Cs Cl Cs Cl Cs Cl Cs Cl Cs Cl Cs Cl F Be F F Be F F Be F F Be F F Be F F Be F F Be F F Be F F Be F F Be F F Be F F Be F F Be F F Be F F Be F F Be F F Be F F Be F F Be F F Be F F Be F F Be F F Be F F Be F F Be F F Be F F Be F F Be F F Be F F Be F F Be F F Be F F Be F F Be F F Be F F Be F F Be F F Be F F Be F F Be F F Be F F Be F F Be F F Be F F Be F F Be F F Be F F Be F F Be F F Be F F Be F F Be F F Be F F Be F", "substrate_atoms": 56, "positions_from_the_learned_potential_A": [[-12.27, 5.79, 6.8], [-6.14, 8.68, 6.82], [-8.18, 8.69, 9.69], [-10.23, 5.79, 9.66], [-8.18, 5.79, 12.6], [-6.14, 8.68, 12.6], [-8.18, 8.68, 15.49], [-6.14, 5.79, 15.49], [-8.18, 5.79, 18.38], [-6.14, 8.68, 18.38], [-8.17, 8.71, 21.36], [-6.16, 5.83, 21.14], [-8.14, 5.71, 24.27], [-6.2, 8.63, 24.02], [-8.18, 5.79, 6.8], [-2.05, 8.68, 6.82], [-4.08, 8.69, 9.69], [-6.14, 5.79, 9.66], [-4.09, 5.79, 12.6], [-6.14, 2.89, 12.6], [-4.09, 8.68, 15.49], [-2.05, 5.79, 15.49], [-4.09, 5.79, 18.38], [-2.05, 8.68, 18.38], [-4.09, 8.69, 21.33], [-2.04, 5.79, 21.21], [-4.06, 5.84, 24.19], [-6.1, 3.07, 23.97], [0.0, 5.79, 6.8], [-10.23, 8.68, 6.82], [0.01, 2.9, 9.69], [2.04, 5.79, 9.66], [0.0, 0.0, 12.6], [2.05, 2.89, 12.6], [-0.0, 2.89, 15.49], [-10.23, 5.79, 15.49], [0.0, 0.0, 18.38], [2.05, 2.89, 18.38], [-0.06, 2.91, 21.37], [-10.24, 5.87, 21.31], [-12.18, 5.85, 24.56], [-10.02, 8.7, 25.04], [-4.09, 5.79, 6.8], [-2.05, 2.89, 6.82], [-4.08, 2.9, 9.69], [-2.05, 5.79, 9.66], [0.0, 5.79, 12.6], [-2.05, 2.89, 12.6], [-4.09, 2.89, 15.49], [2.05, 5.79, 15.49], [0.0, 5.79, 18.38], [-2.05, 2.89, 18.38], [-4.1, 2.87, 21.33], [2.05, 5.7, 21.27], [-0.18, 5.89, 24.62], [-2.05, 2.8, 23.98], [0.75, 1.45, 44.4], [-7.81, 10.07, 43.08], [-9.07, 6.87, 43.62], [3.02, 4.47, 43.41], [-10.63, 6.88, 43.35], [-7.38, 8.66, 42.96], [-1.4, 3.43, 42.81], [-7.79, 7.15, 42.87], [-10.78, 7.74, 42.01], [-7.93, 6.82, 41.36], [1.15, 1.83, 40.53], [-8.34, 10.2, 40.48], [-0.4, 1.96, 40.31], [2.4, 4.38, 40.13], [-10.71, 6.25, 39.95], [1.93, 2.95, 39.78], [-1.53, 2.84, 39.75], [-7.43, 7.23, 38.92], [-1.73, 2.57, 38.24], [-7.7, 7.11, 37.4], [0.56, 2.0, 37.34], [-9.24, 7.18, 37.15], [-0.97, 2.0, 37.02], [2.35, 3.8, 36.89], [-6.94, 8.27, 36.71], [-10.37, 8.12, 36.64], [-1.26, 2.91, 35.8], [-10.57, 7.9, 35.12], [-1.53, 2.79, 34.28], [-8.28, 7.33, 34.22], [-8.52, 10.58, 34.03], [-9.81, 7.33, 33.9], [-1.03, 1.42, 33.77], [-0.77, 3.96, 33.59], [-6.93, 7.66, 33.53], [-10.1, 8.24, 32.69], [-7.12, 7.44, 32.0], [-10.36, 8.14, 31.18], [-2.11, 2.78, 31.21], [0.39, 2.42, 30.97], [3.24, 4.92, 30.83], [-9.88, 6.76, 30.64], [-9.6, 9.3, 30.47], [-0.79, 3.24, 30.46], [-6.97, 7.94, 29.6], [-1.03, 3.05, 28.98], [-7.11, 7.86, 28.04], [1.25, 2.62, 27.84], [-8.56, 8.01, 27.58], [-0.31, 2.77, 27.59], [2.9, 4.56, 27.36], [-0.85, 1.26, 27.3], [-9.77, 8.85, 27.06], [-0.58, 3.83, 26.62], [-1.98, 5.31, 44.4], [-2.36, 2.35, 43.08], [0.48, 4.94, 43.62], [-3.8, 2.54, 43.41], [-1.08, 4.95, 43.35], [-1.93, 0.94, 42.96], [-4.13, 7.28, 42.81], [1.76, 5.22, 42.87], [-1.23, 5.81, 42.01], [1.62, 4.89, 41.36], [-1.58, 5.69, 40.53], [-2.88, 2.49, 40.48], [-3.13, 5.82, 40.31], [-4.42, 2.45, 40.13], [-1.16, 4.32, 39.95], [-0.8, 6.81, 39.78], [-4.26, 6.7, 39.75], [2.12, 5.3, 38.92], [-4.46, 6.43, 38.24], [1.84, 5.18, 37.4], [-2.17, 5.86, 37.34], [0.31, 5.26, 37.15], [-3.7, 5.86, 37.02], [-0.38, 7.66, 36.89], [2.61, 6.34, 36.71], [-0.82, 6.19, 36.64], [-3.99, 6.77, 35.8], [-1.02, 5.97, 35.12], [-4.26, 6.65, 34.28], [1.27, 5.4, 34.22], [-3.07, 2.87, 34.03], [-0.26, 5.4, 33.9], [-3.76, 5.27, 33.77], [-3.49, 7.81, 33.59], [2.62, 5.73, 33.53], [-0.55, 6.31, 32.69], [2.42, 5.51, 32.0], [-0.98, 6.12, 31.24], [-4.96, 6.92, 30.87], [-2.47, 6.37, 31.0], [-3.57, 2.99, 30.86], [-0.51, 4.76, 30.74], [-0.13, 7.29, 30.32], [-3.55, 7.25, 30.29], [3.16, 5.85, 29.58], [-3.62, 7.01, 28.77], [2.65, 5.89, 28.13], [-1.39, 6.04, 28.48], [1.1, 6.0, 28.29], [-2.76, 6.24, 27.68], [-4.12, 2.36, 27.85], [-3.54, 4.87, 27.41], [-0.12, 6.83, 28.6], [-2.5, 6.9, 26.41], [-4.71, 9.17, 44.4], [-5.08, 6.21, 43.08], [-6.34, 3.01, 43.62], [-6.53, 6.4, 43.41], [-3.81, 8.81, 43.35], [-4.65, 4.8, 42.96], [-10.95, 5.36, 42.81], [-5.06, 3.29, 42.87], [-8.05, 3.88, 42.01], [-5.2, 2.96, 41.36], [-4.31, 9.55, 40.53], [-5.61, 6.34, 40.48], [-5.85, 9.67, 40.31], [-7.15, 6.31, 40.13], [-3.88, 8.18, 39.95], [-7.62, 4.88, 39.78], [-6.99, 10.56, 39.75], [-4.7, 3.37, 38.92], [-7.19, 10.28, 38.24], [-4.98, 3.25, 37.4], [-4.9, 9.72, 37.34], [-6.51, 3.33, 37.15], [-6.43, 9.72, 37.02], [-7.2, 5.73, 36.89], [-4.21, 4.42, 36.71], [-7.64, 4.26, 36.64], [-6.72, 10.63, 35.8], [-7.84, 4.04, 35.12], [-6.99, 10.51, 34.28], [-5.55, 3.47, 34.22], [-5.8, 6.72, 34.03], [-7.08, 3.47, 33.9], [-6.49, 9.13, 33.77], [-10.32, 5.88, 33.59], [-4.2, 3.8, 33.53], [-7.37, 4.38, 32.69], [-4.4, 3.58, 32.0], [-7.74, 4.24, 31.21], [-7.54, 10.68, 31.23], [-9.23, 4.37, 30.98], [-6.48, 7.02, 30.71], [-3.13, 8.72, 30.6], [-7.0, 5.46, 30.24], [-10.37, 5.29, 30.44], [-3.72, 3.96, 29.69], [-10.6, 5.04, 28.94], [-4.28, 3.85, 28.25], [-8.29, 4.44, 28.22], [-5.8, 4.1, 28.34], [-5.72, 10.34, 27.68], [-6.68, 6.36, 27.76], [-6.15, 8.85, 27.42], [-6.96, 5.06, 28.51], [-9.94, 5.44, 26.52]], "relaxed_positions_A": [[-12.27, 5.79, 6.8], [-6.14, 8.68, 6.82], [-8.18, 8.69, 9.69], [-10.23, 5.79, 9.66], [-8.18, 5.79, 12.6], [-6.14, 8.68, 12.6], [-8.18, 8.68, 15.49], [-6.14, 5.79, 15.49], [-8.18, 5.79, 18.38], [-6.14, 8.68, 18.38], [-8.13, 8.71, 21.26], [-6.15, 5.82, 21.21], [-8.19, 5.73, 24.16], [-6.22, 8.63, 24.06], [-8.18, 5.79, 6.8], [-2.05, 8.68, 6.82], [-4.08, 8.69, 9.69], [-6.14, 5.79, 9.66], [-4.09, 5.79, 12.6], [-6.14, 2.89, 12.6], [-4.09, 8.68, 15.49], [-2.05, 5.79, 15.49], [-4.09, 5.79, 18.38], [-2.05, 8.68, 18.38], [-4.08, 8.71, 21.28], [-2.05, 5.8, 21.29], [-4.07, 5.89, 24.15], [-6.11, 3.11, 24.06], [0.0, 5.79, 6.8], [-10.23, 8.68, 6.82], [0.01, 2.9, 9.69], [2.04, 5.79, 9.66], [0.0, 0.0, 12.6], [2.05, 2.89, 12.6], [0.0, 2.89, 15.49], [-10.23, 5.79, 15.49], [0.0, 0.0, 18.38], [2.05, 2.89, 18.38], [-0.1, 2.88, 21.27], [-10.25, 5.9, 21.38], [-12.2, 5.83, 24.41], [-10.06, 8.71, 25.11], [-4.09, 5.79, 6.8], [-2.05, 2.89, 6.82], [-4.08, 2.9, 9.69], [-2.05, 5.79, 9.66], [0.0, 5.79, 12.6], [-2.05, 2.89, 12.6], [-4.09, 2.89, 15.49], [2.05, 5.79, 15.49], [0.0, 5.79, 18.38], [-2.05, 2.89, 18.38], [-4.11, 2.88, 21.31], [2.03, 5.65, 21.41], [-0.19, 5.81, 24.35], [-2.06, 2.77, 24.04], [0.74, 1.45, 44.41], [-7.82, 10.07, 43.1], [-9.08, 6.87, 43.63], [3.01, 4.47, 43.43], [-10.64, 6.88, 43.36], [-7.39, 8.66, 42.97], [-1.42, 3.43, 42.83], [-7.81, 7.15, 42.88], [-10.8, 7.74, 42.02], [-7.94, 6.82, 41.37], [1.13, 1.83, 40.54], [-8.35, 10.2, 40.5], [-0.41, 1.96, 40.33], [2.39, 4.38, 40.14], [-10.72, 6.25, 39.96], [1.92, 2.95, 39.79], [-1.54, 2.84, 39.76], [-7.44, 7.23, 38.93], [-1.74, 2.57, 38.25], [-7.72, 7.11, 37.41], [0.55, 2.0, 37.35], [-9.25, 7.18, 37.16], [-0.98, 2.0, 37.03], [2.33, 3.81, 36.9], [-6.95, 8.27, 36.72], [-10.38, 8.12, 36.66], [-1.27, 2.91, 35.82], [-10.58, 7.9, 35.13], [-1.55, 2.79, 34.29], [-8.29, 7.33, 34.23], [-8.54, 10.58, 34.04], [-9.82, 7.33, 33.92], [-1.05, 1.42, 33.78], [-0.78, 3.96, 33.6], [-6.94, 7.66, 33.54], [-10.11, 8.24, 32.7], [-7.14, 7.44, 32.02], [-10.37, 8.15, 31.17], [-2.11, 2.88, 31.23], [0.38, 2.44, 30.98], [3.21, 4.95, 30.81], [-9.89, 6.77, 30.65], [-9.6, 9.31, 30.49], [-0.8, 3.29, 30.47], [-6.91, 7.82, 29.57], [-1.05, 3.05, 28.99], [-7.12, 7.82, 28.01], [1.28, 2.77, 27.93], [-8.59, 7.93, 27.64], [-0.28, 2.84, 27.61], [3.1, 4.54, 27.4], [-0.73, 1.3, 27.31], [-9.74, 8.86, 27.09], [-0.58, 3.93, 26.69], [-1.99, 5.31, 44.41], [-2.37, 2.35, 43.1], [0.47, 4.94, 43.63], [-3.81, 2.54, 43.43], [-1.09, 4.95, 43.36], [-1.94, 0.95, 42.97], [-4.14, 7.29, 42.83], [1.74, 5.22, 42.88], [-1.25, 5.81, 42.02], [1.61, 4.89, 41.37], [-1.6, 5.69, 40.54], [-2.89, 2.49, 40.5], [-3.14, 5.82, 40.33], [-4.43, 2.45, 40.14], [-1.17, 4.32, 39.96], [-0.81, 6.81, 39.79], [-4.27, 6.7, 39.76], [2.1, 5.3, 38.93], [-4.47, 6.43, 38.25], [1.83, 5.18, 37.41], [-2.18, 5.86, 37.35], [0.3, 5.26, 37.16], [-3.71, 5.86, 37.03], [-0.4, 7.66, 36.9], [2.6, 6.35, 36.72], [-0.83, 6.19, 36.66], [-4.0, 6.77, 35.82], [-1.03, 5.97, 35.13], [-4.27, 6.65, 34.29], [1.26, 5.4, 34.23], [-3.08, 2.87, 34.04], [-0.27, 5.4, 33.92], [-3.77, 5.27, 33.78], [-3.51, 7.81, 33.6], [2.61, 5.73, 33.54], [-0.56, 6.31, 32.7], [2.41, 5.51, 32.02], [-0.92, 6.17, 31.21], [-4.93, 6.91, 30.93], [-2.44, 6.36, 31.0], [-3.6, 2.95, 30.86], [-0.46, 4.79, 30.73], [-0.09, 7.32, 30.46], [-3.54, 7.23, 30.31], [3.05, 5.88, 29.58], [-3.62, 6.95, 28.8], [2.75, 5.89, 28.05], [-1.36, 6.0, 28.48], [1.16, 5.94, 27.99], [-2.76, 6.2, 27.69], [-4.09, 2.33, 27.7], [-3.52, 4.85, 27.4], [-0.11, 6.68, 28.09], [-2.43, 6.89, 26.46], [-4.72, 9.17, 44.41], [-5.1, 6.21, 43.1], [-6.35, 3.01, 43.63], [-6.54, 6.4, 43.43], [-3.82, 8.81, 43.36], [-4.67, 4.8, 42.97], [-10.96, 5.36, 42.83], [-5.08, 3.29, 42.88], [-8.07, 3.88, 42.02], [-5.21, 2.96, 41.37], [-4.32, 9.55, 40.54], [-5.62, 6.34, 40.5], [-5.87, 9.67, 40.33], [-7.16, 6.31, 40.14], [-3.9, 8.18, 39.96], [-7.63, 4.88, 39.79], [-7.0, 10.56, 39.76], [-4.72, 3.37, 38.93], [-7.2, 10.29, 38.25], [-4.99, 3.25, 37.41], [-4.91, 9.72, 37.35], [-6.52, 3.33, 37.16], [-6.44, 9.72, 37.03], [-7.22, 5.73, 36.9], [-4.22, 4.42, 36.72], [-7.65, 4.26, 36.66], [-6.73, 10.63, 35.82], [-7.85, 4.04, 35.13], [-7.0, 10.51, 34.29], [-5.56, 3.47, 34.23], [-5.81, 6.72, 34.04], [-7.09, 3.47, 33.92], [-6.5, 9.13, 33.78], [-10.33, 5.89, 33.6], [-4.21, 3.8, 33.54], [-7.38, 4.38, 32.7], [-4.41, 3.58, 32.02], [-7.71, 4.27, 31.19], [-7.57, 10.73, 31.2], [-9.23, 4.38, 30.97], [-6.47, 6.93, 30.73], [-3.14, 8.72, 30.59], [-6.97, 5.44, 30.38], [-10.36, 5.3, 30.43], [-3.79, 3.88, 29.65], [-10.61, 5.05, 28.94], [-4.26, 3.79, 28.19], [-8.32, 4.44, 28.12], [-5.81, 4.03, 28.19], [-5.79, 10.36, 27.63], [-6.66, 6.34, 27.6], [-6.23, 8.87, 27.4], [-6.96, 4.96, 28.09], [-10.02, 5.48, 26.5]], "largest_force_eV_per_A": 0.043}, "notes_on_the_results": {"warnings": ["Alone, the slab of BeF₂ has rearranged, moving an atom of F by 2.4 Å. Its bare levels are that slab's, and the work is measured against it."]}, "run_times": ["structure search with the learned potential PET-MAD and D3 (218 atoms): 737 s on 16 vCPUs (AMD EPYC).", "r²SCAN+rVV10 potentials and edges of a bulk crystal in our DFT code, 2 runs (2 to 9 atoms): 5 s each on 16 vCPUs (AMD EPYC).", "HSE06 band edges of a bulk crystal in our DFT code, 2 runs (2 to 9 atoms): 5 to 9 s each on 16 vCPUs (AMD EPYC).", "r²SCAN+rVV10 relaxation of a slab in our DFT code, 3 runs (56 to 218 atoms): 45 to 688 s each on 16 vCPUs (AMD EPYC, Intel Xeon).", "r²SCAN+rVV10 single point of a slab in our DFT code, 3 runs (56 to 218 atoms): 44 to 293 s each on 16 vCPUs (Intel Xeon)."]}